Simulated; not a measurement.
{"formula": "Ag2TiTe3O12", "space_group": "C2/m", "property": "phonon spectrum", "method": {"name": "harmonic phonons by finite displacements in r²SCAN", "program": "Our DFT code for the forces and phonopy 4.13 for the dynamical matrices, with our own scripts for the force constants, their interpolation and the sums", "known_error": "In our tests of r²SCAN, 11 of 136 crystals with a measured structure had an imaginary mode, and in 7 crystals whose lowest mode was at 20i to 73i cm⁻¹, VASP's lay within 9 cm⁻¹ of it. Those tests had phonopy's usual interpolation, and not this one, which hasn't been tested against measurement. It's least sure for the softest sound waves, which it can make too stiff or too soft, above all in layers, chains or molecules."}, "notes": ["The force constants are from frozen waves at 6 distinct wavevectors, on a superlattice that is at least 14 Å across.", "The LO–TO splitting is from Born charges and ε∞ found by perturbation theory in our DFT code with r²SCAN.", "The zone's boundary is listed only where a wave doubles the cell.", "A negative frequency is an imaginary one.", "Wavevectors q are in the reciprocal axes of the conventional cell.", "The values leave out spin–orbit coupling.", "The remaining notes are on the crystal's structure and ground state.", "r²SCAN puts Cu's and Ag's filled d levels too high, so such a compound's gap is typically 0.8 to 1.5 eV too narrow, and can close."], "caution": "Some of these results are doubtful; see the notes after them.", "structure": {"cell": {"a": 12.376, "b": 7.145, "c": 7.17, "beta": 124.85}, "sites": [["Ag", "4e", 0.25, 0.25, 0], ["Ti", "2c", 0, 0, 0.5], ["Te", "2a", 0, 0, 0], ["Te", "4f", 0.25, 0.25, 0.5], ["O", "4i", 0.0679, 0, 0.8225], ["O", "4i", 0.3215, 0, 0.5659], ["O", "8j", 0.1283, 0.1909, 0.5677], ["O", "8j", 0.1268, 0.1968, 0.1752]], "relaxed_in": "r²SCAN", "starting_structure": "a guess, made by putting other elements into another crystal's structure, and relaxing or resizing it with learned potentials"}, "values": {"has_imaginary_modes": true, "most_imaginary_frequency_cm-1": -11, "most_imaginary_at": "q = (1, 0, 1/2)", "highest_frequency_cm-1": 890, "optical_frequencies_at_gamma_cm-1": [-9, 25, 69, 74, 85, 100, 111, 122, 128, 182, 183, 187, 190, 210, 221, 228, 235, 238, 259, 265, 268, 275, 280, 312, 318, 333, 336, 360, 384, 411, 415, 431, 444, 454, 460, 487, 488, 497, 498, 621, 623, 627, 662, 669, 679, 726, 734, 739, 819, 836, 863], "frequencies_at_zone_boundary_cm-1": {"q = (1, 0, 1/2)": [-11, 24, 58, 58, 65, 68, 94, 94, 99, 143, 151, 162, 164, 175, 208, 210, 211, 212, 230, 244, 255, 257, 277, 287, 298, 322, 326, 338, 339, 342, 345, 366, 378, 386, 423, 446, 449, 469, 482, 487, 490, 521, 623, 627, 635, 669, 687, 725, 726, 738, 790, 829, 842, 890], "q = (0, 0, 1/2)": [-9, 24, 62, 74, 76, 79, 87, 88, 88, 143, 149, 150, 154, 179, 185, 187, 189, 218, 234, 249, 253, 258, 261, 279, 289, 291, 301, 325, 368, 378, 380, 382, 391, 404, 439, 443, 447, 454, 480, 488, 490, 519, 613, 624, 648, 676, 693, 700, 712, 738, 779, 836, 840, 870], "q = (1, 0, 0)": [-8, 24, 53, 60, 71, 75, 90, 96, 144, 149, 156, 157, 162, 171, 174, 209, 210, 211, 223, 226, 241, 276, 277, 283, 305, 313, 314, 346, 350, 351, 361, 375, 398, 403, 424, 445, 452, 457, 460, 482, 498, 514, 600, 624, 652, 662, 676, 714, 717, 736, 811, 830, 849, 877], "q = (1/2, 1/2, 1/2)": [16, 18, 44, 55, 68, 77, 87, 97, 141, 143, 153, 155, 171, 177, 188, 197, 210, 222, 226, 229, 248, 252, 271, 283, 304, 307, 316, 339, 344, 360, 377, 382, 398, 406, 412, 441, 448, 458, 469, 480, 506, 508, 603, 631, 653, 668, 677, 706, 709, 726, 818, 828, 844, 878], "q = (1/2, 1/2, 0)": [17, 19, 48, 57, 74, 82, 94, 96, 106, 144, 151, 152, 160, 171, 180, 191, 202, 229, 239, 246, 254, 259, 259, 275, 277, 289, 293, 339, 351, 366, 384, 388, 399, 404, 442, 442, 446, 456, 471, 488, 492, 503, 613, 622, 652, 674, 692, 693, 706, 732, 796, 832, 854, 871]}, "dispersion_cm-1": {"(ζ, 0, 0)": {"ζ = 0": [-7, 0, 0, 0, 25, 69, 81, 85, 101, 111, 122, 135, 182, 183, 187, 190, 210, 221, 235, 237, 259, 262, 268, 275, 280, 291, 314, 318, 333, 336, 361, 384, 415, 431, 444, 454, 460, 483, 488, 489, 498, 504, 621, 623, 627, 663, 679, 727, 734, 739, 810, 819, 836, 863], "ζ = 1/2*": [-7, 23, 51, 65, 70, 80, 86, 107, 116, 116, 133, 138, 164, 164, 198, 200, 202, 218, 231, 240, 245, 263, 273, 286, 295, 295, 309, 334, 338, 345, 365, 384, 392, 422, 437, 455, 457, 468, 471, 488, 495, 510, 612, 624, 637, 662, 681, 720, 723, 738, 809, 826, 842, 871], "ζ = 1": [-8, 24, 53, 60, 71, 75, 90, 96, 144, 149, 156, 157, 162, 171, 174, 209, 210, 211, 223, 226, 241, 276, 277, 283, 305, 313, 314, 346, 350, 351, 361, 375, 398, 403, 424, 445, 452, 457, 460, 482, 498, 514, 600, 624, 652, 662, 676, 714, 717, 736, 811, 830, 849, 877]}, "(0, ζ, 0)": {"ζ = 0": [-9, 0, 0, 0, 25, 70, 74, 89, 100, 119, 124, 128, 182, 183, 187, 190, 210, 228, 233, 238, 255, 259, 265, 268, 275, 291, 312, 318, 333, 340, 360, 384, 411, 431, 444, 454, 460, 487, 487, 497, 497, 498, 621, 623, 627, 662, 669, 726, 732, 734, 811, 819, 836, 863], "ζ = 1/2*": [18, 19, 58, 70, 75, 88, 102, 108, 108, 129, 132, 142, 164, 183, 185, 196, 199, 221, 234, 244, 255, 260, 262, 280, 282, 288, 303, 331, 351, 371, 374, 383, 394, 416, 425, 440, 457, 467, 475, 489, 492, 497, 604, 628, 653, 675, 691, 691, 706, 731, 801, 839, 842, 872], "ζ = 1": [-8, 24, 53, 60, 71, 75, 90, 96, 144, 149, 156, 157, 162, 171, 174, 209, 210, 211, 223, 226, 241, 276, 277, 283, 305, 313, 314, 346, 350, 351, 361, 375, 398, 403, 424, 445, 452, 457, 460, 482, 498, 514, 600, 624, 652, 662, 676, 714, 717, 736, 811, 830, 849, 877]}, "(0, 0, ζ)": {"ζ = 0": [-9, 0, 0, 0, 25, 69, 82, 85, 104, 111, 122, 135, 182, 183, 187, 190, 210, 221, 234, 235, 253, 259, 268, 275, 280, 292, 315, 318, 333, 336, 361, 394, 415, 431, 444, 454, 460, 474, 488, 492, 498, 515, 621, 623, 627, 666, 679, 727, 734, 739, 787, 819, 836, 863], "ζ = 1/4*": [-8, 24, 46, 51, 72, 74, 86, 97, 105, 112, 119, 156, 165, 166, 186, 197, 199, 220, 229, 244, 249, 255, 276, 277, 289, 289, 307, 321, 348, 356, 365, 390, 405, 424, 443, 450, 455, 461, 483, 491, 493, 517, 617, 624, 636, 675, 678, 719, 722, 738, 783, 828, 838, 867], "ζ = 1/2": [-9, 24, 62, 74, 76, 79, 87, 88, 88, 143, 149, 150, 154, 179, 185, 187, 189, 218, 234, 249, 253, 258, 261, 279, 289, 291, 301, 325, 368, 378, 380, 382, 391, 404, 439, 443, 447, 454, 480, 488, 490, 519, 613, 624, 648, 676, 693, 700, 712, 738, 779, 836, 840, 870]}}, "density_of_states": {"bin_width_cm-1": 50, "percent_of_modes": [3, 10, 7, 8, 9, 9, 6, 8, 6, 9, 2, 0, 5, 5, 5, 0, 5, 2], "percent_imaginary": 0.7}, "mean_frequency_cm-1": null, "zero_point_energy_meV_per_atom": null, "vibrational_entropy_J_per_K_mol_atoms": null, "isochoric_heat_capacity_J_per_K_mol_atoms": null}, "ground_state": {"method": "r²SCAN", "program": "our DFT code", "energy_above_hull_meV_per_atom": 0, "magnetic_order": "none"}, "notes_on_the_results": {"notes": ["For the interpolation, each force constant, apart from the dipoles' part, which is summed by Ewald's method, is shared among its pair's periodic images, with weights that fall as the seventh power of their distance, and the shares are then adjusted to meet Born and Huang's conditions of rotational invariance and zero stress. That leaves the modes at the superlattice's own wavevectors as they were calculated.", "There are imaginary modes at 4 of the 6 wavevectors that were calculated. The lowest calculated mode is 11i cm⁻¹ at q = (1, 0, 1/2). It has 100% of its kinetic energy on Ag. Ag moves furthest. So the crystal would probably distort at 0 K, unless zero-point motion prevents it. Heat can make such a structure stable, which harmonic phonons can't show.", "The optical frequencies at Γ are without the shift of the longitudinal modes, which takes none above the highest.", "The sums over the modes don't count as values, since they need every mode to be real. With every imaginary mode, which is 0.7% of all, taken as a real one of the same size, the sums over the zone give a mean frequency of 365 cm⁻¹, a zero-point energy of 67.9 meV per atom, and at 298 K an entropy of 22.1 and a heat capacity of 18.8 J/(K·mol of atoms). The lowest gap in the spectrum runs from 521 to 600 cm⁻¹.", "The dispersion's lines are in the reciprocal axes of the conventional cell, and run from Γ up to the wave that doubles the primitive cell. A point with * is interpolated, which is least sure for the lowest branches, and can make a real mode imaginary, or an imaginary one real. At ζ = 0 the longitudinal modes have their shift for that direction."]}, "run_times": {"this_property": ["Our DFT code, r²SCAN single point, 144 runs: from 10 s (18 atoms, 128 k-points) to 52 s (36 atoms, 64 k-points) on 16 vCPUs (AMD EPYC), summing to 73 min.", "Our DFT code, r²SCAN DFPT permittivity and Born charges with their ground state (18 atoms, 72 k-points, further k-points of its own for the field's response): 64 s on 16 vCPUs (AMD EPYC).", "phonopy, phonon spectrum and thermal properties from given force constants (18 atoms): 9 s on 4 vCPUs (AMD EPYC).", "phonopy, phonon spectrum and thermal properties from given force constants (18 atoms): 81 s on 1 vCPU (Intel Xeon).", "phonopy, phonon density of states from given force constants (18 atoms): 32 s on 1 vCPU (Intel Xeon).", "phonopy, phonon dispersion from given force constants (18 atoms): 1 s on 1 vCPU (Intel Xeon).", "Together these used 20 vCPU-hours."]}}